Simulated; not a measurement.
{"formula": "SrY2PtO6", "space_group": "P2_1/c", "property": "Bader charges", "method": {"name": "r²SCAN, with Bader's analysis of the density", "program": "our DFT code", "known_error": "In our tests on over 100 crystals, our DFT code's and VASP's mean charges of an element differed by 0.01 e in the median, and by about 0.3 e at most, in perchlorates, where our DFT code's match a calculation with all the electrons."}, "notes": ["A Bader charge is not an oxidation state: in a salt it's usually smaller, and in an alloy it also counts how the atoms share the space.", "Our own script averages the atoms' charges, and gives any maximum of the density on a bond between two like atoms of a non-metal or metalloid to those atoms.", "The values leave out spin–orbit coupling.", "The remaining notes are on the crystal's structure and ground state.", "In our tests on compounds of Rh, Ir, Pd, Pt or Au with oxygen or a halogen, the gap in r²SCAN was typically 30 to 50% narrower than HSE06's, which may itself be too wide.", "With spin–orbit coupling a gap in r²SCAN is usually too narrow, so it needn't be nearer the real one than the gap without."], "caution": "The crystal's structure or ground state is in some doubt; see the notes after the results.", "structure": {"cell": {"a": 5.551, "b": 6.01, "c": 9.994, "beta": 124.19}, "sites": [["Sr", "2a", 0, 0, 0], ["Y", "4e", 0.2284, 0.0373, 0.7188], ["Pt", "2d", 0.5, 0, 0.5], ["O", "4e", 0.1468, 0.1233, 0.2887], ["O", "4e", 0.2076, 0.6568, 0.0233], ["O", "4e", 0.457, 0.2382, 0.1195]], "relaxed_in": "r²SCAN", "starting_structure": "a guess, made by putting other elements into a known structure and scaling its cell"}, "values": {"mean_charges_e": {"Sr": 1.58, "Y": 2.22, "Pt": 1.57, "O": -1.27}, "mean_basin_volumes_Å3": {"Sr": 16.4, "Y": 13.1, "Pt": 12.8, "O": 13.7}}, "ground_state": {"method": "r²SCAN", "program": "our DFT code", "energy_above_hull_meV_per_atom": 126, "magnetic_order": "none"}, "notes_on_the_results": {"notes": ["The remaining notes are on the crystal's structure and ground state.", "The crystal's relaxation moved far from the starting structure."]}, "run_times": {"this_property": ["Our DFT code, r²SCAN single point with Bader charges (20 atoms, 140 k-points): 11 s on 16 vCPUs (AMD EPYC)."]}}